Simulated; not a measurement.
{"property": "migration barrier, by several methods", "host": "GaAs", "host_structure": "zinc-blende", "defect": "interstitial Li", "charge": 1, "unpaired_electrons": 0, "definition": "The highest point of the lowest path that was found on which the guest can travel without end in at least one direction, counted from the defect's lowest form (a form is a relaxed local minimum), at a fixed charge and spin. As for diffusion in equilibrium, the path needn't pass through that form, though a guest that starts there has to get out of it first. The guest may take a host atom's site while that atom stays beside it (within 3.3 Å for the lowest form, unless the path has a lower one, and about 4.7 Å on the way, or 0.3 Å more in the larger cell). It leaves out the energy to form the defect, and any trapping at others. That path is r²SCAN's, for travel in all three dimensions. Only this charge was tried. It needn't be the stable one at a given Fermi level.", "in_every_method": "The structures are r²SCAN's, in fixed supercells on the host's r²SCAN lattice, and the other methods' values are at those. A method shares the doubts of those that it builds on. There is no zero-point, thermal or spin–orbit term, and the two functionals have no added dispersion term. The values are for supercells with no spin polarisation, and a state with opposite moments on two parts of the defect can be lower. A charged cell has a uniform background, and no correction, which would nearly cancel in a barrier.", "check_against_measurements": "The measured barriers were of guests and vacancies, mostly in silicon, all under 2.1 eV, and none of a halogen. RPA+ and CCSD(T) came no nearer than r²SCAN. The search can miss a lower form or path, which no later method would mend, and a measured barrier can include trapping or be along a harder direction.", "methods": [{"method": "r²SCAN", "program": "dft", "how": "Plane-wave PAW DFT, on the host's r²SCAN lattice, with the supercell fixed and all atoms free. Forms were relaxed from many starts and joined by climbing-image elastic bands, in r²SCAN at 420 eV, in 64 sites with 2×2×2 k-points. The search then went on from its low forms and hops in 216 sites with one mean-value k-point. In all it took 44 relaxations and 10 bands in r²SCAN. r²SCAN's barrier is from single points on the deciding structures, at 520 eV with 2×2×2 k-points. Those runs were made earlier, and aren't among the times below.", "known_error": "It missed 20 measured barriers in covalent semiconductors by 0.11 eV on average (at worst 0.75 too low).", "barrier_eV": 0.52}, {"method": "HSE06", "program": "dft", "how": "r²SCAN's value, plus the change from r²SCAN to HSE06 in self-consistent single points, in 64 sites at 520 eV with 2×2×2 k-points.", "known_error": "It missed 20 measured barriers in covalent semiconductors by 0.14 eV on average (at worst 0.76 too low).", "barrier_eV": 0.52}, {"method": "RPA+ on r²SCAN's orbitals", "program": "dft", "how": "r²SCAN's value, plus the change from r²SCAN to exact exchange with random-phase correlation and a local short-range correction, evaluated once on r²SCAN's orbitals. That is for the whole cell of 64 sites at 500 eV, without the cores' correlation, at the one k-point (½, ½, 0).", "known_error": "It missed 19 measured barriers in covalent semiconductors by 0.11 eV on average (at worst 0.78 too low). Another k-point moved its change by up to 0.24 eV in a test with a small gap, and by 0.03 or less in four others.", "barrier_eV": 0.54, "each_run_with_its_scf": ["32.5 minutes on 32 vCPUs, with 25 GiB", "31.3 minutes on 32 vCPUs, with 25 GiB"]}, {"method": "RPA+ on HSE06's orbitals", "program": "dft", "how": "HSE06's value, plus the change from HSE06 to exact exchange with random-phase correlation and a local short-range correction, evaluated once on HSE06's orbitals. That is for the whole cell of 64 sites at 500 eV, without the cores' correlation, at the one k-point (½, ½, 0).", "known_error": "It missed 20 measured barriers in covalent semiconductors by 0.11 eV on average (at worst 0.77 too low). Other k-points moved its change by up to 0.05 eV in five hops in Si and Ge.", "barrier_eV": 0.54, "each_run_with_its_scf": ["37.9 minutes on 32 vCPUs, with 32 GiB", "39.9 minutes on 32 vCPUs, with 32 GiB"]}, {"method": "CCSD(T) embedded in RPA+", "program": "dft", "how": "The value in RPA+ on HSE06's orbitals, plus the change when coupled cluster with singles, doubles and perturbative triples replaces it for a region around the defect, in the same cell and at the same k-point. It keeps about 8 to 11 virtual natural orbitals for each occupied one, with an MP2 correction for more. The rest of the crystal stays in RPA+.", "known_error": "It missed 20 measured barriers in covalent semiconductors by 0.11 eV on average (at worst 0.73 too low). A larger region or more virtual orbitals moved it by up to 0.03 eV in five simple closed-shell hops.", "why_null": "It wasn't run, since a region of whole shells, with all the nearest neighbours of the atoms that change, would have over about 48 occupied orbitals, the limit that was set for these machines' memory.", "barrier_eV": null}], "structures": {"about": "r²SCAN's places in the smaller cell, in Å, of the atoms near the change, at the minimum and then at the saddle, where like atoms are paired by nearness. The saddle needn't lie beside the minimum, so the arrows needn't show a single hop, and an atom's periodic image may be nearer to the guest than the place that is shown.", "unit_cell_ang": [[5.667, 0.0, 0.0], [0.0, 5.667, 0.0], [0.0, 0.0, 5.667]], "supercell_ang": [[0.0, -11.334, 0.0], [-11.334, 0.0, 0.0], [0.0, 0.0, -11.334]], "atoms": ["Li 0.00 0.00 0.00 → -0.72 0.72 0.72", "As 1.44 1.44 1.44 → 1.47 1.44 1.44", "As -1.44 1.44 -1.44 → -1.44 1.44 -1.46", "As -1.44 -1.44 1.44 → -1.44 -1.46 1.44", "As 1.44 -1.44 -1.44 → 1.41 -1.41 -1.40", "Ga 0.00 2.89 0.00 → 0.06 2.97 -0.06", "Ga 0.00 0.00 2.89 → 0.06 -0.06 2.97", "Ga -2.88 0.00 0.00 → -2.96 -0.06 -0.06", "Ga 0.00 -2.89 0.00 → 0.00 -2.85 0.00", "Ga 0.00 0.00 -2.89 → 0.00 0.00 -2.84", "Ga 2.89 0.00 0.00 → 2.85 0.00 0.00"]}, "run_times": ["r²SCAN single point, in the DFT code, 2 runs (65 atoms): 31 to 32 s each on 16 vCPUs (AMD EPYC).", "HSE06 single point, in the DFT code, 2 runs (65 atoms): 212 s each on 16 vCPUs (AMD EPYC).", "RPA+ single point on r²SCAN's orbitals, in the DFT code, 2 runs (65 atoms): 1,878 to 1,949 s each on 32 vCPUs (AMD EPYC).", "RPA+ single point on HSE06's orbitals, in the DFT code, 2 runs (65 atoms): 2,272 to 2,396 s each on 32 vCPUs (AMD EPYC)."]}